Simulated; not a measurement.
{"series": "Thermal ALD from MoF6 and H2", "what_changes": "the film or its face", "about": "These values are gathered from the members' own records, and the series may have further members that aren't given here. A pair of members is compared in the methods that have both. The methods disagree on it if two put it in opposite orders, each by more than any stated margin, and it's otherwise too close to tell if one is within that margin. Signs are counted likewise. A percentage is null where the mean size is within the margin. Agreement between methods doesn't show that they're right.", "quantities": [{"quantity": "the lowest temperature at which the film grows, limited or not, in K", "methods_and_checks": ["Our own mean-field simulations of thermal ALD on one face of the film, every 25 °C from 50 to 650 °C, with rate constants from plane-wave DFT: rev-vdW-DF2's structures and vibrations, and each functional's single points. Doses are 10 Pa of the precursor for 2 s and 100 Pa of each co-reactant for 10 s. optB88-vdW is close kin to rev-vdW-DF2, and RPBE has no dispersion, which can give a molecule a false barrier to landing. The model has only the film's own surface and buries free carbon only where a quantity says so, so it can miss the decomposition that ends a real window. It assumes that by-products never return, so that an uphill cycle can run, that a dose of Si or B limits itself, and that just one layer of a compound film can react in a cycle, and mixes freely. It also assumes that H and a co-reactant's own species don't crowd the precursor's, though in DFT's layers they do. Many windows rest on that, so a note gives rev-vdW-DF2's value with shared crowding where it differs. Each cycle has its own list of steps, whose choice can change a carbon-bearing precursor's growth hundreds of times, and decide whether there is any. A full layer can jam, since a step's products need their whole size in it, which can give a false lack of growth. Growth can be very sensitive to those sizes: making one residue 7% smaller cut one cycle's a hundredfold, and giving fragments that differ only in H their own sizes, in place of one, moved some onsets by over 200 K, in several functionals alike. Growth counts as the film's where it's near its composition, the precursor doesn't go on depositing with its residues, and no one foreign solid stays favoured, with over one atom a nm² of its foreign elements on the face, through all the doses (in unlimited growth, the precursor's) of the last cycle, or of most of the last ones where they swing. One usually is after some dose, so a real film may be impure. Growth doesn't count as self-limited where a longer dose of the precursor, or of a co-reactant with Al or Zn, was found to raise the deposit steeply, to several layers. All four functionals put every checked deposition from a halide, a carbonyl or RuO4 too far uphill, by about half of its enthalpy's mean size, so a lack of growth, or etching, may be false even where they agree. This model missed our pass mark against published processes (70% of each outcome right, and temperatures within 50 K, better than guessing their median and 75% in order). So did an earlier version, whose cases guided its changes. It ran at its own doses, on flat faces, and is fitted to no case, but wasn't built blind to any. Growth counted, self-limited or not, at any temperature that the paper tried, unless one foreign solid stayed favoured. The figures are rev-vdW-DF2's. Its new cases are too few for a pass. Of 6 processes that grew the metal, it grew it in 3, but all of those are just old cases with one more dose. In 6 that grew an oxide or a nitride, it grew no metal, but nothing else either. For 7 precursors, its temperatures of decomposition were a mean 219 K from the published ones (42% of the absolute temperature; +162 K with its sign), or 120 K (23%; +40 K) if their carbon can become graphite, against 85 K for guessing their median. Many of the published ones are only upper bounds, and one is disputed. On the old cases, which are no test of the changes, it grew the metal in 19 of the 24 that did (RPBE in 4, and rev-vdW-DF2 in 2 if every adsorbate crowds every other), and wrongly in 3 of the 11 that didn't. It was off by 78 K (16%; +58 K) in 18 lowest reported temperatures of growth, against 47 K for guessing, and by 267 K (50%; +255 K) in 8 of decomposition, or 126 K (24%; +37 K) with graphite, against 86 K. Temperatures outside 50 to 650 °C count as those ends, and without graphite 9 of the 15 precursors didn't decompose below 650 °C. Most of the processes that grew the metal burn the ligands of Ru, Rh or Ir, and none confirms the model's growth from a chloride, or of a silicide or an aluminide. The model also missed our pass mark on published processes for Co, Cu, Ni, Pt, W and four nitrides, with no silicide or aluminide among them. They were listed beforehand, but the model was then changed after runs on closely related cycles, and a few weren't calculated. In rev-vdW-DF2 it grew the metal in 13 of 15 that did (7 if every adsorbate crowds every other, and 4 in RPBE), though two of those were only a Cu precursor's own decomposition. The count stayed at 13 until more of nitrogen's steps were added, which made it 14, but that came after these results had been seen, so the gain is no test. It grew the metal in just 2 of 12 more that had been set aside as poorer tests. It grew a conducting nitride in 2 of 10 that did, and only from 450 °C. Of 28 that gave an oxide, another nitride or nothing, it wrongly grew the conductor in 11 (4 with that crowding), and nothing in 14. With O₂ or O₃ as the only co-reactant, all 12 processes of Co, Cu, Ni and W really gave oxides, but it gave the metal in 7. It was off by a mean 122 K (23% of the absolute temperature; +89 K with its sign) in 11 lowest reported temperatures of growth, most of all on the nitrides, against 79 K for guessing their median. In 11 temperatures of decomposition, many only bounds and none on Cu or Ni, it was off by 264 K (51%; +264 K), or 135 K (26%; +84 K) with graphite, against 66 K. Those figures count as 650 °C the 2 that didn't grow below that, and the 7 that didn't decompose (1 with graphite)."], "members": [{"member": "Mo(110)", "note": "With shared crowding, 548 K. At 325 °C rev-vdW-DF2 favours solid MoF3 after MoF6, by 0.07 eV an atom. The model keeps such atoms on top, for another dose to remove, so a real film may be less pure, or that solid.", "rev-vdW-DF2": 523.0, "r²SCAN+rVV10": 573.0, "optB88-vdW": 548.0, "RPBE": 498.0}, {"member": "Mo(111)", "note": "None up to 923 K in rev-vdW-DF2, r²SCAN+rVV10, optB88-vdW and RPBE. MoF5 leaves as fast as its vapour pressure in the model allows at 50 °C in r²SCAN+rVV10. That rate is an upper bound, and the pressure can be several powers of ten off, so any etching, onset or end of growth there is unsure. At 75 °C in RPBE the cycles don't settle, but swing, and their mean is given. Such swings need the model's uniform layer, and may not be real. Near or below the simulated amounts of F*, DFT's layers rebuild the face or react, so their saturation is unsure, and a real face may go on reacting."}, {"member": "Mo(321)", "note": "None up to 923 K in RPBE. With shared crowding, 673 K. At 375 °C rev-vdW-DF2 favours solid MoF3 after MoF6, by 0.12 eV an atom. The model keeps such atoms on top, for another dose to remove, so a real film may be less pure, or that solid. In the model all sites are alike, and each fragment and top has the best place that was found, so on this face every site can act as the step's edge, and the terraces have no paths of their own. Up to 400 °C the film is etched as MoF5 in only some functionals (200 to 375 °C in RPBE), so that may be their error. Up to 400 °C the film is etched as MoF4 in only some functionals (400 °C in RPBE), so that may be their error.", "rev-vdW-DF2": 598.0, "r²SCAN+rVV10": 648.0, "optB88-vdW": 648.0}], "agreement": {"margin": 25.0, "all methods but RPBE": {"on_each_member's_sign": {"agree": 2, "disagree": 0}, "on_each_pair's_order": {"agree": 1, "disagree": 0}}, "all methods": {"on_each_member's_sign": {"agree": 2, "disagree": 0}, "on_each_pair's_order": {"agree": 1, "disagree": 0}}, "r²SCAN+rVV10 against rev-vdW-DF2": {"on_each_member's_sign": {"agree": 2, "disagree": 0}, "on_each_pair's_order": {"agree": 1, "disagree": 0}, "mean_difference": 50.0, "mean_absolute_difference_as_percent_of_the_mean_size": 8.9, "mean_absolute_difference_in_changes_between_members_as_percent_of_their_mean_size": 0.0}, "optB88-vdW against rev-vdW-DF2": {"on_each_member's_sign": {"agree": 2, "disagree": 0}, "on_each_pair's_order": {"agree": 1, "disagree": 0}, "mean_difference": 37.5, "mean_absolute_difference_as_percent_of_the_mean_size": 6.7, "mean_absolute_difference_in_changes_between_members_as_percent_of_their_mean_size": 33.3}}}, {"quantity": "the width of the film's window of self-limited growth up to 400 °C, in K (25 for each temperature in it)", "methods_and_checks": ["Our own mean-field simulations of thermal ALD on one face of the film, every 25 °C from 50 to 650 °C, with rate constants from plane-wave DFT: rev-vdW-DF2's structures and vibrations, and each functional's single points. Doses are 10 Pa of the precursor for 2 s and 100 Pa of each co-reactant for 10 s. optB88-vdW is close kin to rev-vdW-DF2, and RPBE has no dispersion, which can give a molecule a false barrier to landing. The model has only the film's own surface and buries free carbon only where a quantity says so, so it can miss the decomposition that ends a real window. It assumes that by-products never return, so that an uphill cycle can run, that a dose of Si or B limits itself, and that just one layer of a compound film can react in a cycle, and mixes freely. It also assumes that H and a co-reactant's own species don't crowd the precursor's, though in DFT's layers they do. Many windows rest on that, so a note gives rev-vdW-DF2's value with shared crowding where it differs. Each cycle has its own list of steps, whose choice can change a carbon-bearing precursor's growth hundreds of times, and decide whether there is any. A full layer can jam, since a step's products need their whole size in it, which can give a false lack of growth. Growth can be very sensitive to those sizes: making one residue 7% smaller cut one cycle's a hundredfold, and giving fragments that differ only in H their own sizes, in place of one, moved some onsets by over 200 K, in several functionals alike. Growth counts as the film's where it's near its composition, the precursor doesn't go on depositing with its residues, and no one foreign solid stays favoured, with over one atom a nm² of its foreign elements on the face, through all the doses (in unlimited growth, the precursor's) of the last cycle, or of most of the last ones where they swing. One usually is after some dose, so a real film may be impure. Growth doesn't count as self-limited where a longer dose of the precursor, or of a co-reactant with Al or Zn, was found to raise the deposit steeply, to several layers. All four functionals put every checked deposition from a halide, a carbonyl or RuO4 too far uphill, by about half of its enthalpy's mean size, so a lack of growth, or etching, may be false even where they agree. This model missed our pass mark against published processes (70% of each outcome right, and temperatures within 50 K, better than guessing their median and 75% in order). So did an earlier version, whose cases guided its changes. It ran at its own doses, on flat faces, and is fitted to no case, but wasn't built blind to any. Growth counted, self-limited or not, at any temperature that the paper tried, unless one foreign solid stayed favoured. The figures are rev-vdW-DF2's. Its new cases are too few for a pass. Of 6 processes that grew the metal, it grew it in 3, but all of those are just old cases with one more dose. In 6 that grew an oxide or a nitride, it grew no metal, but nothing else either. For 7 precursors, its temperatures of decomposition were a mean 219 K from the published ones (42% of the absolute temperature; +162 K with its sign), or 120 K (23%; +40 K) if their carbon can become graphite, against 85 K for guessing their median. Many of the published ones are only upper bounds, and one is disputed. On the old cases, which are no test of the changes, it grew the metal in 19 of the 24 that did (RPBE in 4, and rev-vdW-DF2 in 2 if every adsorbate crowds every other), and wrongly in 3 of the 11 that didn't. It was off by 78 K (16%; +58 K) in 18 lowest reported temperatures of growth, against 47 K for guessing, and by 267 K (50%; +255 K) in 8 of decomposition, or 126 K (24%; +37 K) with graphite, against 86 K. Temperatures outside 50 to 650 °C count as those ends, and without graphite 9 of the 15 precursors didn't decompose below 650 °C. Most of the processes that grew the metal burn the ligands of Ru, Rh or Ir, and none confirms the model's growth from a chloride, or of a silicide or an aluminide. The model also missed our pass mark on published processes for Co, Cu, Ni, Pt, W and four nitrides, with no silicide or aluminide among them. They were listed beforehand, but the model was then changed after runs on closely related cycles, and a few weren't calculated. In rev-vdW-DF2 it grew the metal in 13 of 15 that did (7 if every adsorbate crowds every other, and 4 in RPBE), though two of those were only a Cu precursor's own decomposition. The count stayed at 13 until more of nitrogen's steps were added, which made it 14, but that came after these results had been seen, so the gain is no test. It grew the metal in just 2 of 12 more that had been set aside as poorer tests. It grew a conducting nitride in 2 of 10 that did, and only from 450 °C. Of 28 that gave an oxide, another nitride or nothing, it wrongly grew the conductor in 11 (4 with that crowding), and nothing in 14. With O₂ or O₃ as the only co-reactant, all 12 processes of Co, Cu, Ni and W really gave oxides, but it gave the metal in 7. It was off by a mean 122 K (23% of the absolute temperature; +89 K with its sign) in 11 lowest reported temperatures of growth, most of all on the nitrides, against 79 K for guessing their median. In 11 temperatures of decomposition, many only bounds and none on Cu or Ni, it was off by 264 K (51%; +264 K), or 135 K (26%; +84 K) with graphite, against 66 K. Those figures count as 650 °C the 2 that didn't grow below that, and the 7 that didn't decompose (1 with graphite)."], "members": [{"member": "Mo(110)", "note": "With shared crowding, 150 K. At 325 °C rev-vdW-DF2 favours solid MoF3 after MoF6, by 0.07 eV an atom. The model keeps such atoms on top, for another dose to remove, so a real film may be less pure, or that solid.", "rev-vdW-DF2": 175.0, "r²SCAN+rVV10": 125.0, "optB88-vdW": 150.0, "RPBE": 200.0}, {"member": "Mo(111)", "note": "MoF5 leaves as fast as its vapour pressure in the model allows at 50 °C in r²SCAN+rVV10. That rate is an upper bound, and the pressure can be several powers of ten off, so any etching, onset or end of growth there is unsure. At 75 °C in RPBE the cycles don't settle, but swing, and their mean is given. Such swings need the model's uniform layer, and may not be real. Near or below the simulated amounts of F*, DFT's layers rebuild the face or react, so their saturation is unsure, and a real face may go on reacting.", "rev-vdW-DF2": 0.0, "r²SCAN+rVV10": 0.0, "optB88-vdW": 0.0, "RPBE": 0.0}, {"member": "Mo(321)", "note": "With shared crowding, 25 K. At 375 °C rev-vdW-DF2 favours solid MoF3 after MoF6, by 0.12 eV an atom. The model keeps such atoms on top, for another dose to remove, so a real film may be less pure, or that solid. In the model all sites are alike, and each fragment and top has the best place that was found, so on this face every site can act as the step's edge, and the terraces have no paths of their own. Up to 400 °C the film is etched as MoF5 in only some functionals (200 to 375 °C in RPBE), so that may be their error. Up to 400 °C the film is etched as MoF4 in only some functionals (400 °C in RPBE), so that may be their error.", "rev-vdW-DF2": 100.0, "r²SCAN+rVV10": 50.0, "optB88-vdW": 50.0, "RPBE": 0.0}], "agreement": {"margin": 25.0, "all methods but RPBE": {"on_each_member's_sign": {"agree": 2, "disagree": 0, "too_close_to_tell": 1}, "on_each_pair's_order": {"agree": 3, "disagree": 0}}, "all methods": {"on_each_member's_sign": {"agree": 1, "disagree": 0, "too_close_to_tell": 2}, "on_each_pair's_order": {"agree": 2, "disagree": 0, "too_close_to_tell": 1}}, "r²SCAN+rVV10 against rev-vdW-DF2": {"on_each_member's_sign": {"agree": 2, "disagree": 0, "too_close_to_tell": 1}, "on_each_pair's_order": {"agree": 3, "disagree": 0}, "mean_difference": -33.3, "mean_absolute_difference_as_percent_of_the_mean_size": 36.4, "mean_absolute_difference_in_changes_between_members_as_percent_of_their_mean_size": 28.6}, "optB88-vdW against rev-vdW-DF2": {"on_each_member's_sign": {"agree": 2, "disagree": 0, "too_close_to_tell": 1}, "on_each_pair's_order": {"agree": 3, "disagree": 0}, "mean_difference": -25.0, "mean_absolute_difference_as_percent_of_the_mean_size": 27.3, "mean_absolute_difference_in_changes_between_members_as_percent_of_their_mean_size": 28.6}, "RPBE against rev-vdW-DF2": {"on_each_member's_sign": {"agree": 1, "disagree": 0, "too_close_to_tell": 2}, "on_each_pair's_order": {"agree": 2, "disagree": 0, "too_close_to_tell": 1}, "mean_difference": -25.0, "mean_absolute_difference_as_percent_of_the_mean_size": 45.5, "mean_absolute_difference_in_changes_between_members_as_percent_of_their_mean_size": 71.4}}}]}